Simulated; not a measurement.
{"formula": "V10Ge7", "space_group": "P-31m", "property": "a calculation that gave no result", "of": {"calculation": "magnetocrystalline anisotropy", "settings": {"functional": "r2SCAN", "self-consistent": false}}, "method": {"name": "magnetocrystalline anisotropy, for the crystal as relaxed in r²SCAN", "program": "dft"}, "notes": ["The remaining notes are on the crystal's structure and ground state.", "r²SCAN can give a metal moments that are too large, or that the real one lacks, and can choose the wrong order."], "caution": "The crystal's structure or ground state is in some doubt; see the notes after the results.", "structure": {"cell": {"a": 7.399, "c": 5.048}, "sites": [["V", "2c", "1/3", "2/3", 0], ["V", "2d", "1/3", "2/3", 0.5], ["V", "6k", 0.2658, 0, 0.2707], ["Ge", "1a", 0, 0, 0], ["Ge", "6k", 0.3893, 0, 0.7539]], "relaxed_in": "r²SCAN", "starting_structure": "a guess, made by putting other elements into another crystal's structure, and relaxing or resizing it with learned potentials"}, "ground_state": {"method": "r²SCAN", "program": "dft", "energy_above_hull_meV_per_atom": 27, "magnetic_order": "ferrimagnetic", "kind_of_order_is_decided_in_this_method": false}, "notes_on_the_results": {"notes": ["The anisotropy is not settled, since spin–orbit coupling cants the spins or mixes the levels too strongly for second variation to hold. Second variation gives K = 0.58 MJ/m³, which isn't given as a value. Spin–orbit coupling is added to the collinear state by second variation. In r²SCAN the spin moments within atomic spheres are V1 0.85; V2 −0.94; V3 0.88 and −0.91; Ge1 −0.03 μB. The net spin moment gives μ₀M = 0.08 T. The finest k-mesh has 4,725 points, with 136 empty bands and a smearing of 0.1 eV.", "The remaining notes are on the crystal's structure and ground state.", "The magnetic order is undecided, since the lowest states are too close to rank with confidence.", "In its magnetic order, a distortion strains the crystal by up to 0.5% and shifts atoms by up to 0.01 Å, which is averaged out in the structure that is given."]}, "run_times": {"this_calculation": ["r²SCAN single point with force-theorem magnetic anisotropy, 2 runs (17 atoms, 175 k-points, spin-polarised): 2.2 min and 9.4 min (1,400-point k-mesh for the non-self-consistent bands) on 16 vCPUs (AMD EPYC).", "r²SCAN single point with force-theorem magnetic anisotropy (17 atoms, 175 k-points, 4,725-point k-mesh for the non-self-consistent bands, spin-polarised): 12 min on 32 vCPUs (AMD EPYC).", "pymatgen, Ewald sums of magnetic dipoles: 2 s on 4 vCPUs (AMD EPYC).", "Together these used 9.6 vCPU-hours."]}}